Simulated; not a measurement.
{"material": "Pnma PdSi(111) on P-3m1 La₂O₃(0001)", "family": "metals on semiconductors and insulators", "design": {"substrate": "La2O3", "film": "PdSi", "fit": 1}, "method": "One abrupt interface between two stoichiometric slabs in vacuum, at 0 K, with the film strained to the substrate. Indices are on the axes of each space group's standard setting. Each crystal was relaxed beforehand in r²SCAN+rVV10 in VASP. The learned potential PET-MAD ranked its faces and endings, and with D3 chose the arrangement, and but for magnetic metals and some other magnets set the film's thinning and inner displacements and each slab's far face, which DFT holds as they are. r²SCAN+rVV10 in our DFT code (PAW, 480 eV, dipole correction) relaxed up to 6 Å on each side of the interface, and the same atoms of each slab alone, for up to three pairs of endings. The values are those of the pair with the highest work of separation less the cost of its two cuts, which is the potential's less what the bare slabs gain in DFT. Band edges are those of the unstrained bulk crystals in HSE06, plus any spin–orbit shift from r²SCAN in VASP, lined up by the atoms' potentials in each slab's middle, and followed to the interface along any field there.", "check_against_measurements": {"summary": "The barriers were compared with published measurements on 249 pairs, whatever face was measured and with a pair's two barriers related by its measured gap, and were 0.45 eV off for electrons and 0.53 for holes (root mean square), with the largest misses on wide gaps. Their differences between two substrates under one metal beat predicting none, though for electrons only narrowly without the gaps of over 5 eV, but those between two metals on one substrate didn't: they were 0.44 eV off against 0.38, though 70% of those measured at 0.2 eV or more had the right sign. The works were compared with those of 62 pairs, mostly from liquid drops on ceramics or glass and then raised by 28% (the median by which the solid metals' calculated surface energies exceed their liquids' measured surface tensions), and were 0.76 J/m² too high on average, most of all on nitrides, SiC and diamond, and their differences were worse than predicting none (1.04 against 0.54 J/m²). The dipole is unchecked. Where two metals' barriers were calculated to differ by 0.65 eV or more, the measured difference was typically a third of that, so a ranking of metals is the calculation's, and may not hold in real contacts. The 25 electron barriers that were calculated at 0.6 eV or less, with 1.5 eV or more for holes, were 0.5 eV too low on average. About a fifth of the library was added after this comparison: most of its magnets, ordered alloys and semimetals, every crystal of over 24 atoms, and those with Pr, Nd or a noble gas. Eleven electron barriers with those metals, seven of them Cr's, were then 0.77 eV off, or 0.43 without Cr on BN, which was 2.2 eV too low. Three more were stopped unfinished.", "properties": {"electron barrier": {"bar": "missed, with an error in a change of substrate of 0.63 eV, against a bar of 0.40 and 1.31 for predicting no change", "least_change_taken_as_resolved": "0.65 eV"}, "hole barrier": {"bar": "missed, with an error in a change of substrate of 0.80 eV, against a bar of 0.40 and 1.71 for predicting no change", "least_change_taken_as_resolved": "0.8 eV"}}, "failed": {"a barrier's change between two metals on one substrate": "an error of 0.44 eV, against a bar of 0.40 and 0.38 for predicting no change", "work of separation": "an error in a change of 1.04 J/m², against a bar of 0.45 and 0.54 for predicting no change"}}, "known_limit": "Against measurements of liquid metals on crystals with a gap, this method's works of separation did worse than predicting no change. They are those of ideal, clean faces, and can be many times the measured ones, above all on diamond, SiC and nitrides.", "warnings": ["Nothing tests how far the two crystals would react in time, or whether this interface could be grown. Other faces, endings or oxygen contents can give very different values."], "caution": "Some of these results are doubtful; see the notes after them.", "substrate": {"formula": "La2O3", "space_group": "P-3m1", "lattice_lengths_A": [3.924, 3.924, 6.077], "face": "(0001)", "cells_in_the_ending": 1, "outer_planes_before_relaxing": "O, La at 0.7 Å, O at 2.1 Å", "on_the_relaxed_bare_face": "each element's outermost atom lies at a depth of 0.0 Å for O and 0.6 Å for La", "hse06_gap_eV": 5.27, "r2scan_rvv10_gap_without_spin_orbit_coupling_eV": 4.18, "spin_orbit_coupling_included": true, "bare_ionisation_energy_eV": 6.37, "bare_electron_affinity_eV": 1.09}, "film": {"formula": "PdSi", "space_group": "Pnma", "lattice_lengths_A": [5.599, 3.411, 6.148], "face": "(111)", "cells_in_the_ending": 1, "outer_planes_before_relaxing": "PdSi, PdSi₂ at 0.4 Å, Si at 0.8 Å, Pd₂ at 1.7 Å", "on_the_relaxed_bare_face": "each element's outermost atom lies at a depth of 0.0 Å for Si and 0.2 Å for Pd", "note": "The lattice lengths are the unstrained crystal's, and the bare levels the strained film's.", "bare_work_function_eV": 4.85}, "fit": "2 cells of PdSi(111) on 7 of La₂O₃(0001), with [1-10] along [1-100], in 93.3 Å² and 185 atoms; the film is strained by +4.0% and +0.6% in the plane and −1.8% along its normal", "values": {"electron_barrier_eV": 1.74, "hole_barrier_eV": 3.53, "work_of_separation_J_per_m2": 1.57, "shortest_distance_across_A": 1.65, "interface_dipole_eV": 2.01}, "standard_errors": {}, "definitions": {"electron_barrier_eV": "The substrate's conduction edge less the Fermi level.", "hole_barrier_eV": "The Fermi level less the substrate's valence edge.", "work_of_separation_J_per_m2": "The energy to part the interface into two relaxed slabs, with the film still strained.", "shortest_distance_across_A": "The shortest distance between an atom of the substrate and one of the film.", "interface_dipole_eV": "How far joining raises the film's levels against the substrate's, from where a common vacuum level puts them."}, "search": ["the learned potential PET-MAD, with D3's dispersion, relaxed 48 placings of 3 pairs of endings, and has a work of separation of 1.81 J/m² for this one", "La₂O₃ ends, before relaxing and in one cell of its face, in O, La at 0.7 Å, O at 2.1 Å", "PdSi ends, before relaxing and in one cell of its face, in PdSi, PdSi₂ at 0.4 Å, Si at 0.8 Å, Pd₂ at 1.7 Å"], "other_endings": ["in the same DFT with PdSi ending in Pd, PdSi at 0.9 Å, PdSi₂ at 1.2 Å, Si at 1.6 Å (the cut goes through a plane of Pd₂, and leaves it partly filled, with Pd), which ranks 0.34 J/m² behind: electron barrier 2.49 eV, hole barrier 2.79 eV, dipole +1.33 eV and work of separation 1.21 J/m², with a bare work function of 4.91 eV for PdSi and Si–O nearest across (its joined cell's furthest atom, of O, moved 1.05 Å)", "in the same DFT with PdSi ending in Pd₂, PdSi at 1.2 Å, PdSi₂ at 1.5 Å, Si at 1.8 Å, which ranks 0.46 J/m² behind: electron barrier 2.41 eV, hole barrier 2.87 eV, dipole +1.18 eV and work of separation 1.10 J/m², with a bare work function of 4.68 eV for PdSi and Si–O nearest across (its joined cell's furthest atom, of O, moved 0.92 Å)"], "bonding": "shortest distance across 1.65 Å (Si–O, the film's atom first); contacts within 1.17 times their covalent radii and 0.7 Å of both atoms' shortest: Si–O 4.3 per nm² at 1.65–1.72 Å, Si–La 6.4 per nm² at 3.14–3.51 Å, Pd–La 6.4 per nm² at 3.20–3.83 Å", "structure": {"cell_A": [[0.0, 6.797, 0.0], [-13.734, -3.398, 0.0], [0.0, 0.0, 43.2]], "symbols": "O La O La O O La O La O O La O La O O La O La O O La O La O O La O La O O La O La O O La O La O O La O La O O La O La O O La O La O O La O La O O La O La O O La O La O O La O La O O La O La O O La O La O O La O La O O La O La O O La O La O O La O La O Pd Pd Si Pd Si Si Pd Si Pd Pd Si Pd Si Si Pd Si Pd Pd Si Pd Si Si Pd Si Pd Pd Si Pd Si Si Pd Si Pd Pd Si Pd Si Si Pd Si Pd Pd Si Pd Si Si Pd Si Pd Pd Si Pd Si Si Pd Si Pd Pd Si Pd Si Si Pd Si Pd Pd Si Pd Si Si Pd Si Pd Pd Si Pd Si Si Pd Si", "substrate_atoms": 105, "positions_from_the_learned_potential_A": [[-11.77, 2.26, 6.61], [-9.81, 1.13, 7.23], [-11.77, 0.01, 8.77], [-11.78, 2.26, 10.26], [-9.81, 1.13, 10.94], [-11.77, 2.27, 12.7], [-9.81, 1.13, 13.36], [-11.77, 0.0, 14.85], [-11.77, 2.27, 16.34], [-9.81, 1.13, 17.0], [-11.78, 2.24, 19.02], [-9.75, 1.15, 19.44], [-13.3, 0.98, 21.88], [-11.68, 2.43, 22.56], [-10.05, 0.89, 21.84], [-7.85, 2.26, 6.61], [-5.89, 1.13, 7.23], [-7.85, 0.01, 8.77], [-7.85, 2.26, 10.26], [-5.88, 1.13, 10.94], [-7.85, 2.27, 12.7], [-5.89, 1.13, 13.36], [-7.85, 0.0, 14.85], [-7.85, 2.27, 16.34], [-5.89, 1.13, 17.0], [-7.86, 2.23, 18.77], [-5.84, 1.12, 19.44], [-7.45, -0.15, 21.25], [-7.9, 2.12, 22.35], [-5.95, 1.26, 23.57], [-9.81, -1.14, 6.61], [-7.85, 4.53, 7.23], [-9.81, 3.4, 8.77], [-9.81, -1.13, 10.26], [-7.85, 4.53, 10.94], [-9.81, -1.13, 12.7], [-7.85, 4.53, 13.36], [-9.81, 3.4, 14.85], [-9.81, -1.13, 16.34], [-7.85, 4.53, 17.0], [-9.82, -1.12, 18.94], [-7.78, 4.49, 19.46], [-9.32, 3.56, 21.14], [-9.57, -1.25, 22.5], [-7.34, 4.4, 23.48], [-3.93, 2.26, 6.61], [-1.96, 1.13, 7.23], [-3.92, 0.01, 8.77], [-3.93, 2.26, 10.26], [-1.96, 1.13, 10.94], [-3.92, 2.27, 12.7], [-1.96, 1.13, 13.36], [-3.92, 0.0, 14.85], [-3.92, 2.27, 16.34], [-1.96, 1.13, 17.0], [-3.97, 2.33, 18.74], [-2.0, 1.2, 19.45], [-3.99, 0.53, 21.11], [-4.01, 2.48, 22.39], [-2.25, 1.32, 23.6], [-5.89, -1.14, 6.61], [-3.93, 4.53, 7.23], [-5.88, 3.4, 8.77], [-5.89, -1.13, 10.26], [-3.92, 4.53, 10.94], [-5.89, -1.13, 12.7], [-3.92, 4.53, 13.36], [-5.89, 3.4, 14.85], [-5.89, -1.13, 16.34], [-3.92, 4.53, 17.0], [-5.85, -1.17, 18.81], [-3.94, 4.5, 19.45], [-6.11, 3.03, 21.0], [-5.64, -0.92, 22.67], [-3.88, 4.72, 21.92], [-0.0, 2.26, 6.61], [-11.78, -2.27, 7.23], [-13.73, -3.39, 8.77], [-0.0, 2.26, 10.26], [-11.77, -2.26, 10.94], [-0.0, 2.27, 12.7], [-11.77, -2.27, 13.36], [0.0, 0.0, 14.85], [-0.0, 2.27, 16.34], [-11.77, -2.27, 17.0], [-13.64, -1.09, 18.83], [-11.8, -2.29, 19.49], [-0.47, 0.23, 21.01], [-0.12, 2.21, 22.59], [-11.73, -1.96, 21.91], [-1.96, 5.66, 6.61], [-0.0, 4.53, 7.23], [-1.96, 3.4, 8.77], [-1.96, 5.66, 10.26], [-13.73, 1.13, 10.94], [-1.96, 5.66, 12.7], [-0.0, 4.53, 13.36], [-1.96, 3.4, 14.85], [-1.96, 5.66, 16.34], [-0.0, 4.53, 17.0], [-2.02, 5.64, 18.86], [-0.12, 4.53, 19.52], [-1.9, 3.07, 21.03], [-1.82, 5.76, 22.43], [-13.66, 3.17, 23.72], [-13.24, -1.89, 36.59], [-10.42, -0.94, 36.32], [-10.95, 1.42, 35.91], [-2.28, 4.92, 35.58], [-1.36, 0.49, 35.62], [-0.46, 3.32, 35.49], [-13.25, 2.25, 35.3], [-11.49, -2.84, 35.3], [-12.03, -0.09, 34.22], [-2.42, 2.39, 34.1], [-9.81, 3.19, 33.32], [-1.18, -0.13, 33.14], [-0.25, 2.34, 33.03], [-13.07, 1.65, 32.94], [-12.12, -2.71, 32.86], [-10.36, -0.97, 32.64], [-10.88, 1.58, 31.83], [-1.26, 4.1, 31.59], [-1.74, -0.13, 30.79], [-13.7, -1.79, 30.59], [-12.81, 0.72, 30.44], [-11.83, 3.36, 30.42], [-10.94, -0.92, 30.28], [-2.3, 2.51, 30.07], [-2.8, 5.08, 29.28], [-0.06, 5.92, 29.03], [-0.56, 1.63, 28.23], [-12.51, -0.02, 28.06], [-11.58, 2.47, 27.98], [-10.66, -1.67, 27.81], [-2.86, 2.53, 27.75], [-1.07, 4.22, 27.61], [-1.67, 0.02, 26.69], [-12.62, -2.55, 26.57], [-13.15, -0.1, 25.64], [-11.43, 1.68, 25.68], [-10.44, 4.2, 25.34], [-2.53, 1.8, 25.18], [-1.78, 4.14, 25.35], [-13.68, 2.5, 25.22], [-6.37, -0.19, 36.59], [-3.56, 0.76, 36.32], [-4.08, 3.12, 35.91], [-9.15, 3.23, 35.58], [-8.23, -1.2, 35.62], [-7.33, 1.62, 35.49], [-6.39, 3.95, 35.3], [-4.62, -1.14, 35.3], [-5.17, 1.61, 34.22], [-9.28, 0.69, 34.1], [-2.94, 4.89, 33.32], [-8.05, -1.83, 33.14], [-7.11, 0.64, 33.03], [-6.21, 3.35, 32.94], [-5.25, -1.01, 32.86], [-3.49, 0.73, 32.64], [-4.01, 3.27, 31.83], [-8.13, 2.41, 31.59], [-8.61, -1.83, 30.79], [-6.83, -0.09, 30.59], [-5.95, 2.42, 30.44], [-4.96, 5.06, 30.42], [-4.07, 0.78, 30.28], [-9.16, 0.81, 30.07], [-9.64, 3.37, 29.3], [-6.89, 4.21, 29.04], [-7.36, -0.06, 28.18], [-5.61, 1.71, 27.99], [-4.72, 4.2, 27.87], [-3.86, -0.01, 27.78], [-9.73, 0.78, 27.75], [-7.95, 2.5, 27.66], [-8.49, -1.73, 26.76], [-5.8, -0.83, 26.36], [-6.19, 1.49, 25.24], [-4.54, 3.36, 25.56], [-3.6, 5.77, 25.35], [-9.54, 0.14, 25.3], [-8.7, 2.41, 25.45], [-6.95, 4.09, 25.09]], "relaxed_positions_A": [[-11.77, 2.26, 6.61], [-9.81, 1.13, 7.23], [-11.77, 0.01, 8.77], [-11.78, 2.26, 10.26], [-9.81, 1.13, 10.94], [-11.77, 2.27, 12.7], [-9.81, 1.13, 13.36], [-11.77, 0.0, 14.85], [-11.77, 2.27, 16.34], [-9.81, 1.13, 17.0], [-11.77, 2.23, 19.01], [-9.75, 1.16, 19.46], [-13.3, 0.97, 21.89], [-11.71, 2.44, 22.59], [-10.07, 0.92, 21.86], [-7.85, 2.26, 6.61], [-5.89, 1.13, 7.23], [-7.85, 0.01, 8.77], [-7.85, 2.26, 10.26], [-5.88, 1.13, 10.94], [-7.85, 2.27, 12.7], [-5.89, 1.13, 13.36], [-7.85, 0.0, 14.85], [-7.85, 2.27, 16.34], [-5.89, 1.13, 17.0], [-7.86, 2.23, 18.76], [-5.84, 1.12, 19.45], [-7.46, -0.15, 21.21], [-7.91, 2.16, 22.36], [-5.98, 1.26, 23.49], [-9.81, -1.14, 6.61], [-7.85, 4.53, 7.23], [-9.81, 3.4, 8.77], [-9.81, -1.13, 10.26], [-7.85, 4.53, 10.94], [-9.81, -1.13, 12.7], [-7.85, 4.53, 13.36], [-9.81, 3.4, 14.85], [-9.81, -1.13, 16.34], [-7.85, 4.53, 17.0], [-9.84, -1.11, 18.92], [-7.78, 4.5, 19.48], [-9.34, 3.58, 21.12], [-9.6, -1.23, 22.52], [-7.38, 4.39, 23.49], [-3.93, 2.26, 6.61], [-1.96, 1.13, 7.23], [-3.92, 0.01, 8.77], [-3.93, 2.26, 10.26], [-1.96, 1.13, 10.94], [-3.92, 2.27, 12.7], [-1.96, 1.13, 13.36], [-3.92, 0.0, 14.85], [-3.92, 2.27, 16.34], [-1.96, 1.13, 17.0], [-3.97, 2.33, 18.73], [-1.99, 1.2, 19.47], [-3.98, 0.49, 21.06], [-4.02, 2.44, 22.4], [-2.18, 1.42, 23.63], [-5.89, -1.14, 6.61], [-3.93, 4.53, 7.23], [-5.88, 3.4, 8.77], [-5.89, -1.13, 10.26], [-3.92, 4.53, 10.94], [-5.89, -1.13, 12.7], [-3.92, 4.53, 13.36], [-5.89, 3.4, 14.85], [-5.89, -1.13, 16.34], [-3.92, 4.53, 17.0], [-5.85, -1.16, 18.79], [-3.94, 4.51, 19.48], [-6.12, 3.09, 20.98], [-5.67, -0.95, 22.69], [-3.88, 4.7, 21.97], [-0.0, 2.26, 6.61], [-11.78, -2.27, 7.23], [-13.73, -3.39, 8.77], [-0.0, 2.26, 10.26], [-11.77, -2.26, 10.94], [0.0, 2.27, 12.7], [-11.77, -2.27, 13.36], [0.0, 0.0, 14.85], [0.0, 2.27, 16.34], [-11.77, -2.27, 17.0], [-13.64, -1.09, 18.82], [-11.8, -2.3, 19.51], [-0.43, 0.2, 20.99], [-0.11, 2.19, 22.63], [-11.72, -1.94, 21.92], [-1.96, 5.66, 6.61], [-0.0, 4.53, 7.23], [-1.96, 3.4, 8.77], [-1.96, 5.66, 10.26], [-13.73, 1.13, 10.94], [-1.96, 5.66, 12.7], [0.0, 4.53, 13.36], [-1.96, 3.4, 14.85], [-1.96, 5.66, 16.34], [0.0, 4.53, 17.0], [-2.02, 5.64, 18.85], [-0.12, 4.53, 19.53], [-1.91, 3.11, 21.0], [-1.81, 5.7, 22.43], [-13.71, 3.14, 23.75], [-13.19, -1.92, 36.65], [-10.38, -0.97, 36.37], [-10.91, 1.39, 35.96], [-2.24, 4.89, 35.64], [-1.32, 0.46, 35.68], [-0.42, 3.29, 35.54], [-13.21, 2.22, 35.36], [-11.45, -2.87, 35.35], [-11.99, -0.13, 34.28], [-2.37, 2.36, 34.16], [-9.76, 3.16, 33.38], [-1.13, -0.16, 33.2], [-0.2, 2.31, 33.08], [-13.03, 1.61, 32.99], [-12.08, -2.74, 32.92], [-10.31, -1.0, 32.7], [-10.83, 1.54, 31.89], [-1.22, 4.07, 31.64], [-1.7, -0.16, 30.84], [-13.65, -1.82, 30.64], [-12.77, 0.69, 30.5], [-11.78, 3.33, 30.48], [-10.89, -0.95, 30.33], [-2.25, 2.48, 30.13], [-2.77, 5.05, 29.31], [0.01, 5.88, 29.12], [-0.5, 1.62, 28.25], [-12.48, -0.01, 28.07], [-11.54, 2.47, 27.96], [-10.62, -1.67, 27.86], [-2.81, 2.51, 27.75], [-1.06, 4.22, 27.65], [-1.62, -0.01, 26.83], [-12.56, -2.53, 26.55], [-13.18, -0.1, 25.64], [-11.43, 1.64, 25.68], [-10.37, 4.17, 25.34], [-2.79, 1.58, 25.19], [-1.81, 4.19, 25.42], [-13.71, 2.49, 25.26], [-6.32, -0.22, 36.65], [-3.51, 0.73, 36.37], [-4.04, 3.09, 35.96], [-9.1, 3.19, 35.64], [-8.18, -1.24, 35.68], [-7.29, 1.59, 35.54], [-6.34, 3.92, 35.36], [-4.58, -1.17, 35.35], [-5.12, 1.57, 34.28], [-9.24, 0.66, 34.16], [-2.89, 4.86, 33.38], [-8.0, -1.86, 33.2], [-7.07, 0.61, 33.08], [-6.16, 3.31, 32.99], [-5.21, -1.04, 32.92], [-3.45, 0.7, 32.7], [-3.96, 3.24, 31.89], [-8.09, 2.37, 31.64], [-8.56, -1.86, 30.84], [-6.79, -0.12, 30.64], [-5.9, 2.39, 30.5], [-4.91, 5.03, 30.48], [-4.02, 0.75, 30.33], [-9.12, 0.78, 30.13], [-9.61, 3.34, 29.33], [-6.84, 4.18, 29.11], [-7.31, -0.1, 28.22], [-5.6, 1.71, 28.08], [-4.69, 4.16, 27.86], [-3.86, -0.02, 27.86], [-9.68, 0.78, 27.8], [-7.91, 2.49, 27.7], [-8.44, -1.78, 26.81], [-5.75, -0.85, 26.39], [-6.15, 1.46, 25.19], [-4.55, 3.33, 25.51], [-3.55, 5.93, 25.33], [-9.57, 0.04, 25.39], [-8.67, 2.33, 25.47], [-6.94, 4.04, 25.1]], "largest_force_eV_per_A": 0.043}, "notes_on_the_results": {"warnings": ["The joined cell has rearranged, moving an atom of O in La₂O₃ by 2.1 Å, and another search could end elsewhere."]}, "run_times": ["structure search with the learned potential PET-MAD and D3 (185 atoms): 379 s on 16 vCPUs (AMD EPYC).", "r²SCAN+rVV10 potentials and edges of a bulk crystal in our DFT code (5 atoms): 6 s on 16 vCPUs (AMD EPYC).", "HSE06 band edges of a bulk crystal in our DFT code (5 atoms): 7 s on 16 vCPUs (AMD EPYC).", "r²SCAN+rVV10 relaxation of a slab in our DFT code, 7 runs (80 to 185 atoms): 54 to 1,603 s each on 16 vCPUs (AMD EPYC, Intel Xeon).", "r²SCAN+rVV10 single point of a slab in our DFT code, 7 runs (80 to 185 atoms): 60 to 552 s each on 16 vCPUs (AMD EPYC, Intel Xeon)."]}